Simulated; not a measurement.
{"material": "Fm-3m MgO(100) on Fm-3m PbS(100)", "family": "junctions of semiconductors and insulators", "design": {"substrate": "PbS", "film": "MgO", "fit": 1}, "method": "One abrupt interface between two stoichiometric slabs in vacuum, at 0 K, with the film strained to the substrate. Indices are on the axes of each space group's standard setting. Each crystal was relaxed beforehand in r²SCAN+rVV10 in VASP. The learned potential PET-MAD ranked its faces and endings, and with D3 chose the arrangement, and but for magnetic metals and some other magnets set the film's thinning and inner displacements and each slab's far face, which DFT holds as they are. r²SCAN+rVV10 in our DFT code (PAW, 480 eV, dipole correction) relaxed up to 6 Å on each side of the interface, and the same atoms of each slab alone, for up to three pairs of endings. The values are those of the pair with the highest work of separation less the cost of its two cuts, which is the potential's less what the bare slabs gain in DFT. Band edges are those of the unstrained bulk crystals in HSE06, plus any spin–orbit shift, lined up by the atoms' potentials in each slab's middle, and followed to the interface along any field there. The spin–orbit shifts of PbS are HSE06's own, on that build. They're how far the whole zone's edges move, against the mean potential, when the coupling is turned on.", "check_against_measurements": {"summary": "The valence offsets were compared with published measurements on 103 pairs, whatever face was measured, and the conduction offsets on 40, many of them derived from measured gaps. They were 0.91 and 0.93 eV off (root mean square). Half of the valence offsets were within 0.38 eV, but 19 missed by over 1 eV, and the worst by 3.9 eV. Sorted afterwards, those with a face that is said to be made neutral by a partly filled plane, or with a warning of a field, did no better than predicting no change, and those with a gap of over 6 eV were about 1.2 eV off. The work and the dipole are unchecked. About a fifth of the library was added after this comparison: most of its magnets, ordered alloys and semimetals, every crystal of over 24 atoms, and those with Pr, Nd or a noble gas.", "properties": {"valence offset": {"bar": "missed, with a mean error in a change of 0.92 eV, against a bar of 0.35 and 1.76 for predicting no change", "least_change_taken_as_resolved": "0.95 eV"}, "conduction offset": {"bar": "missed, with a mean error in a change of 0.70 eV, against a bar of 0.35 and 1.42 for predicting no change", "least_change_taken_as_resolved": "0.95 eV"}}}, "known_limit": "Our DFT code often warns that a k-mesh, which is shifted off Γ, lacks the crystal's symmetry. For 107 bulk crystals with that warning, the HSE06 gaps were within 0.1 eV of VASP's. Its effect on the slabs is untested.", "warnings": ["Nothing tests how far the two crystals would react in time, or whether this interface could be grown. Other faces, endings or oxygen contents can give very different values."], "caution": "Some of these results are doubtful; see the notes after them.", "substrate": {"formula": "PbS", "space_group": "Fm-3m", "lattice_lengths_A": [5.944, 5.944, 5.944], "face": "(100)", "cells_in_the_ending": 1, "outer_planes_before_relaxing": "PbS, PbS at 3.0 Å", "on_the_relaxed_bare_face": "each element's outermost atom lies at a depth of 0.0 Å for Pb and 0.0 Å for S", "hse06_gap_eV": 0.3, "r2scan_rvv10_gap_without_spin_orbit_coupling_eV": 0.59, "spin_orbit_coupling_included": true, "bare_ionisation_energy_eV": 4.4, "bare_electron_affinity_eV": 4.1}, "film": {"formula": "MgO", "space_group": "Fm-3m", "lattice_lengths_A": [4.185, 4.185, 4.185], "face": "(100)", "cells_in_the_ending": 1, "outer_planes_before_relaxing": "MgO, MgO at 2.1 Å", "on_the_relaxed_bare_face": "each element's outermost atom lies at a depth of 0.0 Å for O and 0.0 Å for Mg", "note": "The lattice lengths are the unstrained crystal's, and the bare levels the strained film's.", "hse06_gap_eV": 6.69, "r2scan_rvv10_gap_without_spin_orbit_coupling_eV": 5.78, "spin_orbit_coupling_included": false, "bare_ionisation_energy_eV": 6.34, "bare_electron_affinity_eV": -0.36}, "fit": "2 cells of MgO(100) on 1 of PbS(100), with [010] along [011], in 17.7 Å² and 52 atoms; the film is strained by +0.4% and +0.4% in the plane and +0.0% along its normal", "values": {"valence_offset_eV": -1.83, "conduction_offset_eV": 4.56, "work_of_separation_J_per_m2": 0.51, "shortest_distance_across_A": 2.98, "interface_dipole_eV": 0.1, "alignment": "straddling (type I), with the lower conduction edge in PbS and the higher valence edge in PbS"}, "standard_errors": {}, "definitions": {"valence_offset_eV": "The film's valence edge less the substrate's.", "conduction_offset_eV": "The film's conduction edge less the substrate's.", "work_of_separation_J_per_m2": "The energy to part the interface into two relaxed slabs, with the film still strained.", "shortest_distance_across_A": "The shortest distance between an atom of the substrate and one of the film.", "interface_dipole_eV": "How far joining raises the film's levels against the substrate's, from where a common vacuum level puts them."}, "search": ["the learned potential PET-MAD, with D3's dispersion, relaxed 32 placings, and has a work of separation of 0.64 J/m² for this one", "PbS ends, before relaxing and in one cell of its face, in PbS, PbS at 3.0 Å", "MgO ends, before relaxing and in one cell of its face, in MgO, MgO at 2.1 Å"], "other_endings": [], "bonding": "shortest distance across 2.98 Å (Mg–S, the film's atom first); contacts within 1.17 times their covalent radii and 0.7 Å of both atoms' shortest: Mg–Pb 5.7 per nm² at 3.10 Å", "structure": {"cell_A": [[4.203, 0.0, 0.0], [0.0, 4.203, 0.0], [0.0, 0.0, 53.76]], "symbols": "Pb S Pb S Pb S Pb S Pb S Pb S Pb S Pb S Mg O Mg O Mg O Mg O Mg O Mg O Mg O Mg O Mg O Mg O Mg O Mg O Mg O Mg O Mg O Mg O Mg O Mg O", "substrate_atoms": 16, "positions_from_the_learned_potential_A": [[2.11, 2.1, 6.66], [0.01, 0.01, 6.7], [0.0, 4.2, 9.48], [2.11, 2.1, 9.43], [2.1, 2.1, 12.59], [0.0, 0.0, 12.59], [0.0, 0.0, 15.56], [2.1, 2.1, 15.56], [2.1, 2.1, 18.53], [0.0, 0.0, 18.53], [0.0, 0.0, 21.5], [2.1, 2.1, 21.5], [2.1, 2.11, 24.56], [0.01, 0.02, 24.66], [0.01, 4.09, 27.39], [2.11, 2.2, 27.39], [2.1, 2.37, 47.09], [2.1, 0.27, 47.1], [2.1, 0.27, 45.0], [2.1, 2.38, 44.98], [2.1, 2.38, 42.91], [2.1, 0.27, 42.9], [2.1, 0.28, 40.82], [4.2, 0.28, 40.82], [2.1, 2.38, 38.73], [2.1, 0.28, 38.73], [2.1, 0.28, 36.63], [4.2, 0.28, 36.63], [2.1, 2.38, 34.53], [2.1, 0.27, 34.56], [2.1, 0.27, 32.44], [2.1, 2.37, 32.47], [2.1, 2.37, 30.24], [2.1, 0.27, 30.37], [4.2, 0.27, 47.09], [4.2, 2.37, 47.1], [4.2, 2.38, 45.0], [4.2, 0.27, 44.98], [4.2, 0.27, 42.91], [4.2, 2.38, 42.9], [4.2, 2.38, 40.82], [2.1, 2.38, 40.82], [4.2, 0.28, 38.73], [4.2, 2.38, 38.73], [4.2, 2.38, 36.63], [2.1, 2.38, 36.63], [4.2, 0.28, 34.54], [4.2, 2.38, 34.56], [4.2, 2.38, 32.44], [4.2, 0.28, 32.49], [4.2, 0.28, 30.44], [4.2, 2.38, 30.36]], "relaxed_positions_A": [[2.11, 2.1, 6.66], [0.01, 0.01, 6.7], [0.0, 4.2, 9.48], [2.11, 2.1, 9.43], [2.1, 2.1, 12.59], [0.0, 0.0, 12.59], [0.0, 0.0, 15.56], [2.1, 2.1, 15.56], [2.1, 2.1, 18.53], [0.0, 0.0, 18.53], [0.0, 0.0, 21.5], [2.1, 2.1, 21.5], [2.1, 2.04, 24.56], [0.0, -0.05, 24.63], [0.01, 3.97, 27.41], [2.1, 2.11, 27.34], [2.1, 2.4, 47.12], [2.1, 0.3, 47.14], [2.1, 0.3, 45.04], [2.1, 2.4, 45.02], [2.1, 2.4, 42.95], [2.1, 0.3, 42.93], [2.1, 0.3, 40.85], [4.2, 0.3, 40.85], [2.1, 2.4, 38.76], [2.1, 0.3, 38.76], [2.1, 0.3, 36.67], [4.2, 0.3, 36.67], [2.1, 2.4, 34.57], [2.1, 0.3, 34.57], [2.1, 0.3, 32.47], [2.1, 2.4, 32.47], [2.1, 2.39, 30.3], [2.1, 0.29, 30.36], [4.2, 0.29, 47.12], [4.2, 2.4, 47.14], [4.2, 2.4, 45.04], [4.2, 0.3, 45.02], [4.2, 0.3, 42.95], [4.2, 2.4, 42.93], [4.2, 2.4, 40.85], [2.1, 2.4, 40.85], [4.2, 0.3, 38.76], [4.2, 2.4, 38.76], [4.2, 2.4, 36.67], [2.1, 2.4, 36.67], [4.2, 0.3, 34.58], [4.2, 2.4, 34.57], [4.2, 2.41, 32.47], [4.2, 0.3, 32.49], [4.2, 0.31, 30.46], [4.2, 2.41, 30.34]], "largest_force_eV_per_A": 0.024}, "notes_on_the_results": {"warnings": ["Spin–orbit coupling may close or invert PbS's gap, so its edges may be out by a few tenths of an eV.", "The comparison with measurements had no search of the whole zone, and took every spin–orbit shift from r²SCAN, so it doesn't test how the edges of PbS are found here."]}, "run_times": ["structure search with the learned potential PET-MAD and D3 (52 atoms): 98 s on 16 vCPUs (AMD EPYC).", "r²SCAN+rVV10 potentials and edges of a bulk crystal in our DFT code, 2 runs (2 atoms): 5 to 6 s each on 16 vCPUs (AMD EPYC, Intel Xeon).", "HSE06 band edges of a bulk crystal in our DFT code, 2 runs (2 atoms): 4 to 8 s each on 16 vCPUs (AMD EPYC).", "r²SCAN+rVV10 relaxation of a slab in our DFT code, 3 runs (16 to 52 atoms): 15 to 103 s each on 16 vCPUs (AMD EPYC).", "r²SCAN+rVV10 single point of a slab in our DFT code, 3 runs (16 to 52 atoms): 8 to 63 s each on 16 vCPUs (AMD EPYC, Intel Xeon).", "HSE06 band edges of PbS, at listed points and over the zone, in our DFT code (2 atoms): 9 s on 16 vCPUs (AMD EPYC).", "HSE06 band edges of PbS over the zone, without and with spin–orbit coupling, each started from r²SCAN, in our DFT code (2 atoms): 54 s on 16 vCPUs (Intel Xeon).", "HSE06 band edges of MgO, at listed points and over the zone, in our DFT code (2 atoms): 10 s on 16 vCPUs (Intel Xeon)."]}